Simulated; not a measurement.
{"formula": "Co8IrS8", "space_group": "Fm-3m", "property": "magnetic ground state among collinear orders", "method": {"name": "r²SCAN", "program": "dft", "known_error": "On metals of V to Ni other than oxides and halides in our tests, it told rightly whether a magnet has a net moment or is an antiferromagnet in 82 of 96, made strong magnets' net moments 14% too large on average, and gave moments to 13 of 22 that have no magnetic order. Its competing phases and elements may have used any of our builds. Put on one zero, their energies agreed within 0.13 meV per atom in nine of ten, but about one magnetic run in fifty ended in another state."}, "notes": ["The moments are spins alone, and a site's is that within a sphere whose radius is about 0.4 of its atom's shortest bond.", "The values with spin–orbit coupling rest on a further run, with no atom moved and the spins started along c. All the others leave it out.", "Plain r²SCAN's moments in the antiferromagnetic metals that we tested were about right where the measured ones are large, but 1 to 2 μB too high where those are about 2 μB or less. Plain r²SCAN also gives moments, small or large, to many metals that have no magnetic order."], "caution": "Some of these results are doubtful; see the notes after them.", "values": {"magnetic_order": "antiferromagnetic", "kind_of_order_is_decided_in_this_method": false, "net_moment_μB_per_formula_unit": 0.0, "site_moments_μB": {"Co": [0.43, -0.43]}, "with_spin_orbit": {"sizes_of_spin_moments_μB": {"Co": 0.43}}, "without_it_on_the_same_k_points": {"sizes_of_spin_moments_μB": {"Co": 0.42}}, "list_of_orders": [{"order": "the ground state's order (spins opposed in 1/3 of the Co–Co pairs at 2.47 Å, 2/3 at 3.43 Å and all at 4.23 Å)", "energy_meV_per_magnetic_atom": -1.7}, {"order": "spins opposed in none of the Co–Co pairs at 2.47 Å, all at 3.43 Å and all at 4.23 Å (0.5 μB on only half of the Co)", "energy_meV_per_magnetic_atom": -1.6}, {"order": "spins opposed in half of the Co–Co pairs at 2.47 Å, half at 3.43 Å and all at 4.23 Å (0.2 to 0.6 μB on Co)", "energy_meV_per_magnetic_atom": -1.6}, {"order": "spins opposed in 1/3 of the Co–Co pairs at 2.47 Å, 2/3 at 3.43 Å and 1/3 at 4.23 Å (0.3 μB on Co)", "energy_meV_per_magnetic_atom": -0.5}, {"order": "no moments", "energy_meV_per_magnetic_atom": 0}]}, "structure": {"cell": {"a": 9.816}, "sites": [["Co", "32f", 0.3741, 0.3741, 0.3741], ["Ir", "4a", 0, 0, 0], ["S", "8c", 0.25, 0.25, 0.25], ["S", "24e", 0.2429, 0, 0]], "relaxed_in": "r²SCAN", "starting_structure": "a guess, made by putting other elements into another crystal's structure, and relaxing or resizing it with learned potentials"}, "ground_state": {"method": "r²SCAN", "program": "dft", "energy_above_hull_meV_per_atom": 29}, "notes_on_the_results": {"notes": ["By their coarse meshes of k-points, the list's energies can be several meV off.", "The magnetic order is undecided, since the lowest states are too close to rank with confidence. The values are for one of them. Spins are opposed in 1/3 of the Co–Co pairs at 2.47 Å and in 2/3 at 3.45 Å. The spins form alternating (100) layers, 2.5 Å apart. DFT often gives a metal weak moments that the real one lacks, so this one's may not be real.", "This is the lowest state found from 27 collinear starts. The list's distances and energies, per Co, are from rougher runs with fewer k-points, on the structure relaxed from parallel spins. With the two compared states relaxed and with the full k-points, this state lies 1.9 meV per Co below the state without moments."]}}